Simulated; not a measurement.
{"formula": "YPt2In2", "space_group": "P4/nmm", "property": "Bader charges", "method": {"name": "r²SCAN, with Bader's analysis of the density", "program": "our DFT code", "known_error": "In our tests on over 100 crystals, our DFT code's and VASP's mean charges of an element differed by 0.01 e in the median, and by about 0.3 e at most, in perchlorates, where our DFT code's match a calculation with all the electrons."}, "notes": ["Sites are numbered by element in the order of the structure's list, and are given only where an element's atoms differ by 0.05 e or more.", "A Bader charge is not an oxidation state: in a salt it's usually smaller, and in an alloy it also counts how the atoms share the space.", "Our own script averages the atoms' charges, and gives any maximum of the density on a bond between two like atoms of a non-metal or metalloid to those atoms.", "Electrons between the atoms, as in an electride, count as an atom's unless the density has a maximum there.", "The values leave out spin–orbit coupling."], "caution": "The crystal's structure or ground state is in some doubt; see the notes after the results.", "structure": {"origin_choice": 2, "cell": {"a": 4.179, "c": 12.239}, "sites": [["Y", "2c", 0.25, 0.25, 0.2671], ["Pt", "2a", 0.75, 0.25, 0], ["Pt", "2c", 0.25, 0.25, 0.6515], ["In", "2b", 0.75, 0.25, 0.5], ["In", "2c", 0.25, 0.25, 0.865]], "relaxed_in": "r²SCAN", "starting_structure": "a guess, made by putting other elements into a known structure and scaling its cell"}, "values": {"mean_charges_e": {"Y": 1.83, "Pt": -1.28, "In": 0.37}, "charges_of_unlike_sites_e": {"Pt1": -0.83, "Pt2": -1.74, "In1": 0.33, "In2": 0.41}, "mean_basin_volumes_Å3": {"Y": 16.8, "Pt": 25.8, "In": 19.3}}, "ground_state": {"method": "r²SCAN", "program": "our DFT code", "energy_above_hull_meV_per_atom": 153, "magnetic_order": "none"}, "notes_on_the_results": {"notes": ["The remaining notes are on the crystal's structure and ground state.", "Another structure of this formula, one built by analogy with a form of CePt₂In₂, in space group P2_1/m, lies 129 meV per atom below the crystal."]}, "run_times": {"this_property": ["Our DFT code, r²SCAN single point with Bader charges (10 atoms, 392 k-points): 46 s on 4 vCPUs (Intel Xeon)."]}}